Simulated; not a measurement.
{"reaction": "Ir(acac)(CO) + NH3 → IrH(acac)(NH2)(CO)", "what": "Oxidative addition in the gas: the metal inserts into the N–H bond of NH3.", "abbreviations": {"acac": "acetylacetonate, C5H7O2"}, "about": "One reaction of two uncharged molecules in the gas. The first is a precursor for atomic layer or chemical vapour deposition, a fragment of one or the product of its earlier exchanges, and the other a co-reactant, etchant, by-product or radical that it may meet. Such reactions run where doses overlap, and are only analogues of those on a surface. The reaction was listed by rule, so the same pair may react faster in another way, and its molecules may never have been made. Each is taken as a monomer, though some, such as BH3 and many of Al's, dimerise. Formulas show which atoms are joined, and no multiple bonds.", "method": {"program": "PySCF 2.15.1, in Gaussian basis sets with density fitting. Elements beyond Kr have scalar-relativistic core potentials, and lighter ones no relativity.", "search": "The learned potential OrbMol-v2 searched each molecule's shapes, conformers and spins. It sought the path from random guesses with the bonds half made, and by drawing the free molecules together, and followed each saddle down on both sides. Isomers of one complex are taken to interconvert freely.", "structures": "The lowest few forms of each molecule and the lowest path's saddles were relaxed in ωB97X-D3(BJ), in def2-TZVP with def2-SVP on C and H. So were that path's intermediates, and the reactants' complex and the deepest one where the potential binds them by over 34 kJ/mol, in one whole spin. That functional also gave the harmonic vibrations (by finite differences), the dipoles, the Mayer bond orders and the Hirshfeld charges, whose free atoms are spherical, spin-restricted Hartree–Fock ones.", "energies": "Single points on those structures in def2-TZVPD, with no counterpoise correction. ωB97M-V is the main method, and each molecule has the spin that is lowest in it. Open shells are unrestricted, and so is a singlet saddle, pair's complex or molecule with a partly filled d shell, where ωB97X-D3(BJ) finds that lower. Those states were tested for stability only in that functional, from which the others start. The d⁰ molecules of Cr, Ru and Os were tested too, unless a doubt says otherwise, but are taken as open shells only where all four functionals prefer that by 8 kJ/mol or more, since exact exchange favours it. Other singlet molecules are restricted and untested. r²SCAN has no exact exchange, and usually puts barriers too low. Spin–orbit coupling is left out, but for the levels of free O, OH and halogen atoms, which are from separate first-order PBE0 runs in our DFT code.", "thermal_terms": "Ideal gases at 1 bar, of rigid rotors with unscaled harmonic vibrations, each in one conformer. The entropy of modes under about 100 cm⁻¹ is damped by Grimme's formula. All the methods share these terms.", "rates": "Transition-state theory from the free reactants over each saddle, with Eckart's tunnelling. That is in series with their meeting, as hard spheres 5 Å across, and with the products' parting, by detailed balance with such a meeting (or for a single product, with its falling apart at kT/h). They're forward rates, in the limit of high pressure, with any complex in a steady state. An error of 10 kJ/mol changes one eightfold at 300 °C. The shared entropies' error can be tenfold too, and isn't in the spread."}, "known_errors": ["Against measurements on small molecules, ωB97M-V missed three of our five marks. Its reaction enthalpies are off by 7 kJ/mol on average (8%) in 27 cases with no transition metal, which passed, and by 20 (24%) in 14 with one, which missed. Its 16 rates of abstraction are off threefold on average, which passed. Its 12 other rates are off twentyfold, and their changes between like cases by 106%, which missed. The worst are its only two of transition metals: Ti(NMe2)4 with NH3 is ten million times too slow, for no known reason, and Fe(CO)4 with H2, which changes spin, 20,000 times too fast. Its 20 activation energies are off by 7 kJ/mol (42%), which missed. In that order CCSD(T), which lacks that Ti case, is off by 6%, 16%, elevenfold, eightfold and 21%. Four more cases have no calculated rate. Nearly all the rates are of silanes and germanes, and none is of Mo, W, Ru, Rh or Ir, nor of an exchange between centres, a silylation, an addition to an oxo or a transfer of O.", "In 47 random cases with a rate, most of them small, a separate search from other random starts gave one over ten times higher in 1 (2%), by 300,000 times, and over ten times lower in 2.", "DFT refines only the potential's lowest saddle for a stage, unless that fails. "], "molecules": {"Ir(acac)(CO)": {"spin": "singlet", "charges_e": ["Ir +0.11"], "dipole_D": 4.44, "symmetry_number": 1}, "NH3": {"spin": "singlet", "reacting_bonds": ["N–H 1.01 Å, order 1.00"], "charges_e": ["N -0.33"], "dipole_D": 1.7, "symmetry_number": 3}, "IrH(acac)(NH2)(CO)": {"spin": "singlet", "reacting_bonds": ["Ir–N 1.94 Å, order 1.10", "Ir–H 1.55 Å, order 0.95"], "charges_e": ["Ir +0.25"], "dipole_D": 2.98, "symmetry_number": 1}}, "the_parted_bond_in_the_product": "N–H 2.99 Å, order 0.05", "reaction_enthalpy_at_298_K_kJ_mol": {"ωB97M-V": -129.3, "PW6B95-D3(BJ)": -119.9, "PBE0-D3(BJ)": -131.0, "r²SCAN-D4": -144.0, "range": "24.1 kJ/mol, 18% of their mean size", "signs": "agree"}, "of_which_zero_point_kJ_mol": 3.8, "reaction_entropy_at_298_K_J_mol_K": -152.1, "ωB97M-V_reaction_free_energy_at_1_bar_kJ_mol": {"100 °C": -72.3, "200 °C": -57.0, "300 °C": -41.8, "400 °C": -26.9}, "paths": [{"whole_spin": "singlet", "tries": 88, "path": "The lowest found. A lower one may exist.", "stages": [{"saddle_between": "the reactants' complex and the product, by descents on the potential, whose saddle is like this one", "imaginary_mode_cm-1": "1036i", "enthalpy_over_the_free_reactants_at_298_K_kJ_mol": {"ωB97M-V": -63.8, "PW6B95-D3(BJ)": -60.3, "PBE0-D3(BJ)": -72.6, "r²SCAN-D4": -82.8, "range": "22.5 kJ/mol, 32% of their mean size", "signs": "agree"}, "of_which_zero_point_kJ_mol": -2.2, "entropy_at_298_K_J_mol_K": -152.2, "parting": ["N–H 1.52 Å, order 0.33"], "forming": ["Ir–N 2.04 Å, order 0.76", "Ir–H 1.59 Å, order 0.71"], "charge_on_the_first_reactants_atoms_e": 0.01, "structure_Å": "Ir 0.00 0.00 0.00; C 1.12 -4.15 0.58; H 0.63 -5.10 0.37; H 1.31 -4.07 1.66; H 2.10 -4.11 0.07; C 0.30 -2.96 0.15; O 0.84 -1.83 0.37; C -0.95 -3.17 -0.46; H -1.27 -4.20 -0.59; C -1.81 -2.16 -0.94; C -3.10 -2.55 -1.62; H -3.94 -2.09 -1.08; H -3.10 -2.13 -2.64; H -3.24 -3.63 -1.67; O -1.62 -0.91 -0.86; C -0.69 1.66 -0.33; O -1.12 2.71 -0.54; N 1.78 0.72 0.71; H 0.46 0.51 1.44; H 2.33 0.06 1.23; H 1.90 1.66 1.06"}], "lowest_complexes_found": [{"what": "the reactants' complex", "enthalpy_over_the_free_reactants_at_298_K_kJ_mol": {"ωB97M-V": -195.6, "PW6B95-D3(BJ)": -192.0, "PBE0-D3(BJ)": -200.3, "r²SCAN-D4": -198.6, "range": "8.3 kJ/mol, 4% of their mean size", "signs": "agree"}, "entropy_at_298_K_J_mol_K": -153.2, "parting": ["N–H 1.02 Å, order 0.96"], "forming": ["Ir–N 2.08 Å, order 0.63", "Ir–H 2.55 Å, order 0.00"], "charge_on_the_first_reactants_atoms_e": -0.3}]}], "rates": {"°C": [100, 200, 300, 400], "log10_rate_constant_cm3_per_molecule_and_s": {"ωB97M-V": [-9.3, -9.2, -9.2, -9.3], "PW6B95-D3(BJ)": [-9.3, -9.2, -9.3, -9.5], "PBE0-D3(BJ)": [-9.3, -9.2, -9.2, -9.2], "r²SCAN-D4": [-9.3, -9.2, -9.2, -9.1], "range": [0.0, 0.0, 0.1, 0.4]}, "ωB97M-V_log10_chance_per_collision": [0.0, 0.0, 0.0, -0.2], "ωB97M-V_limited_at_300_°C_by": "the reactants' meeting, so this is only a ceiling, and the need to line up can make the real rate far lower", "ωB97M-V_tunnelling_factor_at_the_highest_saddle": [1.0, 1.0, 1.0, 1.0]}, "doubts": ["A single product has to lose its energy in collisions, so at a reactor's low pressure the rate can be far lower, or the product may fall apart in another way.", "Some of these results are doubtful; see the notes after them."], "notes_on_the_results": {"doubts": ["In ωB97X-D3(BJ) IrH(acac)(NH2)(CO) has a singlet form at least 74 kJ/mol lower, in which a new H–N bond has formed and a ligand has left the Ir, so it may not last.", "Its highest saddle lies below the free reactants in electronic energy, where transition-state theory overstates the rate. No barrier was sought on the way into the complex before it.", "At 100 °C and 1 bar a complex's free energy in ωB97M-V is 66 kJ/mol under both the free reactants' and the products'. So once collisions have cooled it the pair can be held there, and the products may come far more slowly than this rate, which counts only free reactants."]}, "run_times": ["search over shapes, conformers and spins, with the learned potential OrbMol-v2, 3 runs (4 to 21 atoms): 12 to 149 s each on 4 vCPUs (AMD EPYC).", "ωB97X-D3(BJ) relaxations and vibrations, and single points in four functionals, in PySCF (17 atoms): 4,318 s on 8 vCPUs (AMD EPYC).", "ωB97X-D3(BJ) relaxations and vibrations, and single points in four functionals, in PySCF (4 atoms): 16 s on 4 vCPUs (AMD EPYC).", "ωB97X-D3(BJ) relaxations and vibrations, and single points in four functionals, in PySCF (21 atoms): 2,859 s on 16 vCPUs (AMD EPYC).", "search for a reaction's path, with the learned potential OrbMol-v2 (21 atoms): 656 s on 16 vCPUs (AMD EPYC).", "ωB97X-D3(BJ) saddle search and vibrations, and single points in four functionals, in PySCF (21 atoms): 1,119 s on 16 vCPUs (Intel Xeon).", "ωB97X-D3(BJ) relaxation of a complex, its vibrations, and single points in four functionals, in PySCF (21 atoms): 1,806 s on 16 vCPUs (AMD EPYC)."]}